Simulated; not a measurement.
{"property": "energy of a planar fault", "host": "Mo", "host_structure": "bcc", "fault": "coherent twin boundary on (1 1 2)", "condition": "+3% of normal strain", "series": ["The coherent twin boundary on (1 1 2) in bcc Mo, by normal strain"], "definition": "The energy is the excess over the perfect crystal, for each unit of the fault's area. The crystal is mirrored across the boundary. The strain lies along the normal, with the plane's lattice held, and the crystal free to shear. Every functional's energy is at r²SCAN's constant normal stress, and counts the work done against that, which is most of the strain's effect, so their agreement on it says little.", "method": "r²SCAN, with plane waves and PAW, in a periodic cell of 28 atoms with no vacuum, and two boundaries in its 37 Å. Its structure was searched for in the unstrained neutral crystal. The learned potential PET-MAD relaxed 28 shaken starts, of which 20 covered the two sides' translations, and 4 in cells doubled in the plane. r²SCAN relaxed the ideal structure, the potential's lowest and a shake of the best, with the atoms and the cell's third vector free. No atom was added or removed. The best was then shaken and relaxed again with the normal strain, so a quite different form that this favours would be missed. The plane waves faded out smoothly about a cutoff of 450 eV, with Gaussian smearing of 0.2 eV, and energies are taken to zero width. It was relaxed on 15×9×1 k-points, and its energy is on 30×18×2. The DFT code's search for lower electronic states ran on each final structure, and included magnetic ones. PBEsol, RPBE and LDA repeated it as single points on r²SCAN's structures, at 300, 300 and 300 eV. The structures were scaled by 0.993 for PBEsol, 1.008 for RPBE and 0.988 for LDA, which brings the pure host to that functional's own volume. There is no spin–orbit coupling, and no vibration or temperature. Neighbours are listed out to 3.33 Å, or to 1.22 times the nearest one's distance if that is more.", "known_errors": "Boundaries of this sort haven't been checked against measurements. Cells half as long again moved 14 faults' energies by 1.2 mJ/m² (0.5%) on average, and at most by 9 (2.5%). A search with about three times the starts changed none of 19 boundaries drawn at random. A metal's expansion is an estimate, corrected by the finer mesh's stress and a guessed stiffness, and can differ by 0.05 Å from its relaxed structure's. The effect of strain or of carriers hasn't been checked against measurements.", "fault_energy_mJ_per_m2": {"r2SCAN": 548, "PBEsol": 498, "RPBE": 455, "LDA": 497}, "agreement": "The methods agree on the sign. They span 93, or 19% of their mean size.", "at_the_fault_r2SCAN": {"energy_for_each_cell_of_the_plane_meV": 415.7, "area_of_that_cell_ang2": 12.16, "on_the_coarser_mesh_mJ_per_m2": 561, "expansion_along_the_normal_ang": 0.09, "nearest_inequivalent_atoms": [{"element": "Mo", "height_ang": -5.34, "neighbours_ang": "2 Mo at 2.729, 2 Mo at 2.737, 2 Mo at 2.745, 1 Mo at 2.796, 1 Mo at 2.812, 4 Mo at 3.173, 2 Mo at 3.203", "bader_charge_e": 0.0}, {"element": "Mo", "height_ang": -4.02, "neighbours_ang": "2 Mo at 2.729, 2 Mo at 2.737, 2 Mo at 2.749, 1 Mo at 2.782, 1 Mo at 2.805, 2 Mo at 3.164, 2 Mo at 3.172, 1 Mo at 3.181, 1 Mo at 3.193", "bader_charge_e": 0.02}, {"element": "Mo", "height_ang": -2.7, "neighbours_ang": "4 Mo at 2.728, 2 Mo at 2.749, 1 Mo at 2.796, 1 Mo at 2.854, 2 Mo at 3.164, 2 Mo at 3.169, 1 Mo at 3.201, 1 Mo at 3.244", "bader_charge_e": 0.01}, {"element": "Mo", "height_ang": -1.4, "neighbours_ang": "4 Mo at 2.728, 3 Mo at 2.785, 1 Mo at 2.802, 2 Mo at 3.169, 1 Mo at 3.181, 2 Mo at 3.197", "bader_charge_e": -0.02}, {"element": "Mo", "height_ang": 0.0, "neighbours_ang": "2 Mo at 2.729, 4 Mo at 2.786, 2 Mo at 2.854, 4 Mo at 3.197, 2 Mo at 3.244", "bader_charge_e": 0.01}]}, "perfect_crystal_r2SCAN": {"space_group": "Im-3m (229)", "unstrained_cell_to_which_the_indices_refer": {"a_ang": 3.151, "b_ang": 3.151, "c_ang": 3.151, "alpha": 90.0, "beta": 90.0, "gamma": 90.0}, "bulk_modulus_at_fixed_shape_and_sites_GPa": 272, "stress_xx_yy_zz_GPa_tension_positive": [5.5, 5.3, 11.4], "atoms": [{"element": "Mo", "neighbours_ang": "2 Mo at 2.729, 4 Mo at 2.744, 2 Mo at 2.807, 4 Mo at 3.172, 2 Mo at 3.204", "bader_charge_e": 0.0}]}, "structure_r2SCAN": {"space_group": "Pmma (51)", "cell_ang": [[2.729, 0.0, 0.0], [0.0, 4.456, 0.0], [0.0, 0.0, 37.272]], "atoms_ang": ["Mo 1.817 -0.001 -0.067", "Mo 0.915 2.227 1.258", "Mo 0.015 -0.001 2.584", "Mo 1.846 2.227 3.912", "Mo 0.952 -0.001 5.228", "Mo 0.038 2.227 6.553", "Mo 1.880 -0.001 7.850", "Mo 0.966 2.227 9.251", "Mo 1.880 -0.001 10.652", "Mo 0.038 2.227 11.950", "Mo 0.952 -0.001 13.275", "Mo 1.846 2.227 14.590", "Mo 0.015 -0.001 15.918", "Mo 0.915 2.227 17.244", "Mo 1.817 -0.001 18.569", "Mo -0.010 2.227 19.894", "Mo 0.891 -0.001 21.220", "Mo 1.788 2.227 22.548", "Mo -0.047 -0.001 23.863", "Mo 0.868 2.227 25.188", "Mo 1.754 -0.001 26.486", "Mo -0.061 2.227 27.887", "Mo 1.754 -0.001 29.288", "Mo 0.868 2.227 30.585", "Mo -0.047 -0.001 31.910", "Mo 1.788 2.227 33.226", "Mo 0.891 -0.001 34.554", "Mo -0.010 2.227 35.880"]}, "run_times": ["r²SCAN relaxation of the perfect crystal, in the DFT code (1 atoms): 13 s on 8 vCPUs (AMD EPYC).", "a search of a boundary's structures on the learned potential PET-MAD (28 atoms): 36 s on 16 vCPUs (Intel Xeon).", "r²SCAN relaxation of a fault, with single points of it and of the perfect crystal, in the DFT code, in which at least one calculation stopped for want of memory (28 atoms): 1,728 s on 16 vCPUs (AMD EPYC).", "r²SCAN relaxation of a fault under its strain or carriers, with single points of it and of the perfect crystal, in the DFT code (28 atoms): 1,203 s on 16 vCPUs (Intel Xeon).", "PBEsol search for the perfect crystal's volume, in the DFT code (1 atoms): 5 s on 8 vCPUs (AMD EPYC).", "PBEsol single points on r²SCAN's structures, in the DFT code (28 atoms): 535 s on 16 vCPUs (Intel Xeon).", "RPBE search for the perfect crystal's volume, in the DFT code (1 atoms): 6 s on 8 vCPUs (AMD EPYC).", "RPBE single points on r²SCAN's structures, in the DFT code (28 atoms): 758 s on 16 vCPUs (Intel Xeon).", "LDA search for the perfect crystal's volume, in the DFT code (1 atoms): 5 s on 8 vCPUs (AMD EPYC).", "LDA single points on r²SCAN's structures, in the DFT code (28 atoms): 597 s on 16 vCPUs (Intel Xeon)."]}